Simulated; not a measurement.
{"series": "Ideal strengths of fcc Au", "what_changes": "the load", "about": "These values are gathered from the members' own records, and the series may have further members that aren't given here. A pair of members is compared in the methods that have both. The methods disagree on it if two put it in opposite orders, each by more than any stated margin, and it's otherwise too close to tell if one is within that margin. Signs are counted likewise. A percentage is null where the mean size is within the margin. Agreement between methods doesn't show that they're right.", "quantities": [{"quantity": "the peak stress, in GPa", "methods_and_checks": [{"for": ["tension along [1 0 0]", "tension along [1 1 0]", "tension along [1 1 1]"], "about": "The ideal strength is the first peak of the true stress against the engineering strain, along a path that keeps the cell's periodicity and the symmetry that the load leaves. It is an upper bound for a crystal with no defects, and real ones usually fail far below it. Each functional followed its own path in VASP 6.6.1 (a patched build). On the cases calculated so far, the main method missed its check against published measurements, most of them taken from abstracts or at second hand: the limit in tension should be at least the strength of the best whiskers, nanowires and sheets, and was 2.4 times that at the median of 31 axes. But it was over 10% below in 5, mostly fcc metals along [1 1 0], whose measurements are themselves doubtful. Over all, the order was right in 84% of the pairs whose measurements differ by over 30%."}, {"for": ["shear on (0 0 1) along [1 0 0]", "shear on (0 0 1) along [1 1 0]", "shear on (1 1 0) along [0 0 1]", "shear on (1 1 0) along [1 -1 0]", "shear on (1 1 1) along [-1 -1 2]", "shear on (1 1 1) along [1 -1 0]", "shear on (1 1 1) along [1 1 -2]"], "about": "The ideal strength is the first peak of the true stress against the engineering strain, along a path that keeps the cell's periodicity and the symmetry that the load leaves. It is an upper bound for a crystal with no defects, and real ones usually fail far below it. Each functional followed its own path in VASP 6.6.1 (a patched build). On the cases calculated so far, the main method missed its check against published measurements, most of them taken from abstracts or at second hand: a crystal's lowest limit in shear differed from the stress at an indenter's first pop-in by 38% (1.9 GPa) at the median of 22 crystals, and was the higher in 12, and the order was right in 83% of the pairs whose measurements differ by over 30%."}], "members": [{"member": "tension along [1 0 0]", "note": "In r²SCAN the path becomes unstable at about 7.0% strain and 3.22 GPa, which is 25% of its highest stress, by a long elastic wave that runs along about (0.7, -0.7, 0) in x, y and z and moves the atoms along (0.7, 0.7, 0). Beyond that the crystal would leave this path. It may fail there, or turn into a less symmetric form that carries more, which wasn't followed.", "r2SCAN": 12.9, "PBEsol": 16.7, "RPBE": 10.1}, {"member": "tension along [1 1 0]", "note": "The peak in r²SCAN, PBEsol and RPBE is under 1.5 GPa. The k-mesh can move a metal's stress by a few tenths of a GPa, so it is rough, and may be a ripple that hides a later peak.", "r2SCAN": 0.98, "PBEsol": 1.36, "RPBE": 0.91}, {"member": "tension along [1 1 1]", "note": "In r²SCAN the path becomes unstable at about 4.5% strain and 3.17 GPa, which is 42% of its highest stress, by a long elastic wave that runs along about (-0.5, -0.9, 0) in x, y and z and moves the atoms along (0, 0, 1). Beyond that the crystal would leave this path. It may fail there, or turn into a less symmetric form that carries more, which wasn't followed.", "r2SCAN": 7.6, "PBEsol": 10.9, "RPBE": 5.83}, {"member": "shear on (0 0 1) along [1 0 0]", "note": "The peak in r²SCAN, PBEsol and RPBE is under 1.5 GPa. The k-mesh can move a metal's stress by a few tenths of a GPa, so it is rough, and may be a ripple that hides a later peak.", "r2SCAN": 0.95, "PBEsol": 1.38, "RPBE": 0.86}, {"member": "shear on (0 0 1) along [1 1 0]", "note": "In r²SCAN the path becomes unstable at about 7.1% strain and 1.36 GPa, which is 79% of its highest stress, by a long elastic wave that runs along about (0, -1, 0) in x, y and z and moves the atoms along (0.9, 0, 0.5). Beyond that the crystal would leave this path. It may fail there, or turn into a less symmetric form that carries more, which wasn't followed.", "r2SCAN": 1.71, "PBEsol": 2.64, "RPBE": 1.55}, {"member": "shear on (1 1 0) along [0 0 1]", "note": "In r²SCAN the path becomes unstable at about 7.3% strain and 1.56 GPa, which is 74% of its highest stress, by a long elastic wave that runs along about (0, -1, 0) in x, y and z and moves the atoms along (0.6, 0, 0.8). Beyond that the crystal would leave this path. It may fail there, or turn into a less symmetric form that carries more, which wasn't followed.", "r2SCAN": 2.12, "PBEsol": 3.42, "RPBE": 1.96}, {"member": "shear on (1 1 0) along [1 -1 0]", "note": "The peak in r²SCAN, PBEsol and RPBE is under 1.5 GPa. The k-mesh can move a metal's stress by a few tenths of a GPa, so it is rough, and may be a ripple that hides a later peak.", "r2SCAN": 0.77, "PBEsol": 0.94, "RPBE": 0.73}, {"member": "shear on (1 1 1) along [-1 -1 2]", "note": "In r²SCAN the path becomes unstable at about 8.7% strain and 1.34 GPa, which is 79% of its highest stress, by a long elastic wave that runs along about (-0.1, 0, 1) in x, y and z and moves the atoms along (0, -1, 0). Beyond that the crystal would leave this path. It may fail there, or turn into a less symmetric form that carries more, which wasn't followed.", "r2SCAN": 1.7, "PBEsol": 2.72, "RPBE": 1.58}, {"member": "shear on (1 1 1) along [1 -1 0]", "note": "The peak in r²SCAN, PBEsol and RPBE is under 1.5 GPa. The k-mesh can move a metal's stress by a few tenths of a GPa, so it is rough, and may be a ripple that hides a later peak.", "r2SCAN": 0.64, "PBEsol": 0.86, "RPBE": 0.6}, {"member": "shear on (1 1 1) along [1 1 -2]", "note": "The peak in r²SCAN, PBEsol and RPBE is under 1.5 GPa. The k-mesh can move a metal's stress by a few tenths of a GPa, so it is rough, and may be a ripple that hides a later peak.", "r2SCAN": 0.54, "PBEsol": 0.72, "RPBE": 0.51}], "agreement": {"margin": 0.2, "all methods": {"on_each_member's_sign": {"agree": 10, "disagree": 0}, "on_each_pair's_order": {"agree": 39, "disagree": 0, "too_close_to_tell": 6}}, "PBEsol against r2SCAN": {"on_each_member's_sign": {"agree": 10, "disagree": 0}, "on_each_pair's_order": {"agree": 40, "disagree": 0, "too_close_to_tell": 5}, "mean_difference": 1.17, "mean_absolute_difference_as_percent_of_the_mean_size": 39.2, "mean_absolute_difference_in_changes_between_members_as_percent_of_their_mean_size": 36.7}, "RPBE against r2SCAN": {"on_each_member's_sign": {"agree": 10, "disagree": 0}, "on_each_pair's_order": {"agree": 39, "disagree": 0, "too_close_to_tell": 6}, "mean_difference": -0.528, "mean_absolute_difference_as_percent_of_the_mean_size": 17.7, "mean_absolute_difference_in_changes_between_members_as_percent_of_their_mean_size": 22.4}}}, {"quantity": "the strain at the peak, in per cent", "methods_and_checks": [{"for": ["tension along [1 0 0]", "tension along [1 1 0]", "tension along [1 1 1]"], "about": "The ideal strength is the first peak of the true stress against the engineering strain, along a path that keeps the cell's periodicity and the symmetry that the load leaves. It is an upper bound for a crystal with no defects, and real ones usually fail far below it. Each functional followed its own path in VASP 6.6.1 (a patched build). On the cases calculated so far, the main method missed its check against published measurements, most of them taken from abstracts or at second hand: the limit in tension should be at least the strength of the best whiskers, nanowires and sheets, and was 2.4 times that at the median of 31 axes. But it was over 10% below in 5, mostly fcc metals along [1 1 0], whose measurements are themselves doubtful. Over all, the order was right in 84% of the pairs whose measurements differ by over 30%."}, {"for": ["shear on (0 0 1) along [1 0 0]", "shear on (0 0 1) along [1 1 0]", "shear on (1 1 0) along [0 0 1]", "shear on (1 1 0) along [1 -1 0]", "shear on (1 1 1) along [-1 -1 2]", "shear on (1 1 1) along [1 -1 0]", "shear on (1 1 1) along [1 1 -2]"], "about": "The ideal strength is the first peak of the true stress against the engineering strain, along a path that keeps the cell's periodicity and the symmetry that the load leaves. It is an upper bound for a crystal with no defects, and real ones usually fail far below it. Each functional followed its own path in VASP 6.6.1 (a patched build). On the cases calculated so far, the main method missed its check against published measurements, most of them taken from abstracts or at second hand: a crystal's lowest limit in shear differed from the stress at an indenter's first pop-in by 38% (1.9 GPa) at the median of 22 crystals, and was the higher in 12, and the order was right in 83% of the pairs whose measurements differ by over 30%."}], "members": [{"member": "tension along [1 0 0]", "note": "In r²SCAN the path becomes unstable at about 7.0% strain and 3.22 GPa, which is 25% of its highest stress, by a long elastic wave that runs along about (0.7, -0.7, 0) in x, y and z and moves the atoms along (0.7, 0.7, 0). Beyond that the crystal would leave this path. It may fail there, or turn into a less symmetric form that carries more, which wasn't followed.", "r2SCAN": 32.5, "PBEsol": 32.5, "RPBE": 30.0}, {"member": "tension along [1 1 0]", "note": "The peak in r²SCAN, PBEsol and RPBE is under 1.5 GPa. The k-mesh can move a metal's stress by a few tenths of a GPa, so it is rough, and may be a ripple that hides a later peak.", "r2SCAN": 4.3, "PBEsol": 5.0, "RPBE": 5.0}, {"member": "tension along [1 1 1]", "note": "In r²SCAN the path becomes unstable at about 4.5% strain and 3.17 GPa, which is 42% of its highest stress, by a long elastic wave that runs along about (-0.5, -0.9, 0) in x, y and z and moves the atoms along (0, 0, 1). Beyond that the crystal would leave this path. It may fail there, or turn into a less symmetric form that carries more, which wasn't followed.", "r2SCAN": 16.7, "PBEsol": 17.5, "RPBE": 15.0}, {"member": "shear on (0 0 1) along [1 0 0]", "note": "The peak in r²SCAN, PBEsol and RPBE is under 1.5 GPa. The k-mesh can move a metal's stress by a few tenths of a GPa, so it is rough, and may be a ripple that hides a later peak.", "r2SCAN": 5.9, "PBEsol": 6.1, "RPBE": 6.1}, {"member": "shear on (0 0 1) along [1 1 0]", "note": "In r²SCAN the path becomes unstable at about 7.1% strain and 1.36 GPa, which is 79% of its highest stress, by a long elastic wave that runs along about (0, -1, 0) in x, y and z and moves the atoms along (0.9, 0, 0.5). Beyond that the crystal would leave this path. It may fail there, or turn into a less symmetric form that carries more, which wasn't followed.", "r2SCAN": 14.0, "PBEsol": 15.3, "RPBE": 14.0}, {"member": "shear on (1 1 0) along [0 0 1]", "note": "In r²SCAN the path becomes unstable at about 7.3% strain and 1.56 GPa, which is 74% of its highest stress, by a long elastic wave that runs along about (0, -1, 0) in x, y and z and moves the atoms along (0.6, 0, 0.8). Beyond that the crystal would leave this path. It may fail there, or turn into a less symmetric form that carries more, which wasn't followed.", "r2SCAN": 14.0, "PBEsol": 17.5, "RPBE": 15.7}, {"member": "shear on (1 1 0) along [1 -1 0]", "note": "The peak in r²SCAN, PBEsol and RPBE is under 1.5 GPa. The k-mesh can move a metal's stress by a few tenths of a GPa, so it is rough, and may be a ripple that hides a later peak.", "r2SCAN": 14.0, "PBEsol": 14.0, "RPBE": 14.0}, {"member": "shear on (1 1 1) along [-1 -1 2]", "note": "In r²SCAN the path becomes unstable at about 8.7% strain and 1.34 GPa, which is 79% of its highest stress, by a long elastic wave that runs along about (-0.1, 0, 1) in x, y and z and moves the atoms along (0, -1, 0). Beyond that the crystal would leave this path. It may fail there, or turn into a less symmetric form that carries more, which wasn't followed.", "r2SCAN": 15.7, "PBEsol": 17.5, "RPBE": 16.2}, {"member": "shear on (1 1 1) along [1 -1 0]", "note": "The peak in r²SCAN, PBEsol and RPBE is under 1.5 GPa. The k-mesh can move a metal's stress by a few tenths of a GPa, so it is rough, and may be a ripple that hides a later peak.", "r2SCAN": 8.3, "PBEsol": 8.8, "RPBE": 8.8}, {"member": "shear on (1 1 1) along [1 1 -2]", "note": "The peak in r²SCAN, PBEsol and RPBE is under 1.5 GPa. The k-mesh can move a metal's stress by a few tenths of a GPa, so it is rough, and may be a ripple that hides a later peak.", "r2SCAN": 8.8, "PBEsol": 10.5, "RPBE": 8.8}], "agreement": {"margin": 2.0, "all methods": {"on_each_member's_sign": {"agree": 10, "disagree": 0}, "on_each_pair's_order": {"agree": 33, "disagree": 0, "too_close_to_tell": 12}}, "PBEsol against r2SCAN": {"on_each_member's_sign": {"agree": 10, "disagree": 0}, "on_each_pair's_order": {"agree": 35, "disagree": 0, "too_close_to_tell": 10}, "mean_difference": 1.05, "mean_absolute_difference_as_percent_of_the_mean_size": 7.8, "mean_absolute_difference_in_changes_between_members_as_percent_of_their_mean_size": 14.2}, "RPBE against r2SCAN": {"on_each_member's_sign": {"agree": 10, "disagree": 0}, "on_each_pair's_order": {"agree": 33, "disagree": 0, "too_close_to_tell": 12}, "mean_difference": -0.06, "mean_absolute_difference_as_percent_of_the_mean_size": 5.8, "mean_absolute_difference_in_changes_between_members_as_percent_of_their_mean_size": 15.4}}}]}